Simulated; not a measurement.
{"material": "amorphous Si₅₂Al₄₈ oxynitride with 16% N", "family": "silicate, aluminate and oxynitride glasses", "design": {"Al": 48, "Mg": 0, "Sr": 0, "La": 0, "Y": 0, "Sc": 0, "Ta": 0, "Ti": 0, "nitrogen": 16}, "nominal_atomic_percent": {"Si": 19.77, "Al": 18.25, "O": 52.06, "N": 9.91}, "method": "One small cell of this glass, which a learned potential quenched from the melt. r²SCAN in the DFT code relaxed the atoms without spin, in a cell whose volume the potential had set, and HSE06 was run on the result. A gap lies between a cell's highest filled and lowest empty levels at Γ, so tail and defect states count. The formation energy is from the elements' crystals and O₂ and N₂ molecules, with no correction. The quench is many orders of magnitude faster than any real melt's, and the glass has no hydrogen or pores, so a deposited film may be denser or lighter. This composition may crystallise, unmix or lose nitrogen when it is really melted.", "check_against_measurements": "None of these values has been checked against measurements.", "atoms_in_the_cell": {"Al": 16, "N": 8, "O": 44, "Si": 16}, "shows_crystalline_order": false, "formation_energy_ev_per_atom": -2.671, "r2scan_gap_ev": 4.251, "hse06_gap_ev": 5.244, "relaxation": {"converged": true, "steps": 5, "energy_change_ev": -0.076, "largest_force_left_ev_per_angstrom": 0.048}, "structure_from_the_learned_potential": {"cubic_cell_side_angstrom": 10.198, "positions_angstrom": {"Al": [[1.44, 6.312, 6.69], [8.873, 1.065, 5.398], [7.073, 7.478, 3.077], [1.892, 0.141, 3.262], [0.544, 7.289, 9.582], [3.77, 8.982, 6.789], [2.592, 3.438, 6.677], [1.88, 5.521, 3.677], [8.469, 8.492, 0.98], [8.781, 8.654, 8.131], [1.619, 9.771, 9.049], [4.229, 5.654, 6.265], [3.003, 7.786, 4.38], [4.384, 0.68, 1.991], [2.802, 4.985, 9.291], [4.457, 0.9, 9.279]], "N": [[4.012, 4.904, 0.632], [4.266, 7.532, 0.726], [7.688, 7.493, 7.052], [2.864, 6.886, 2.647], [5.723, 6.149, 2.859], [7.04, 0.896, 5.696], [10.123, 7.164, 5.95], [2.726, 6.16, 5.277]], "O": [[5.087, 10.016, 0.378], [9.852, 3.042, 8.207], [1.795, 3.633, 9.64], [2.048, 8.385, 6.605], [8.951, 10.093, 1.17], [4.194, 1.995, 0.601], [8.347, 0.728, 3.656], [2.041, 2.089, 7.558], [7.666, 6.264, 4.546], [3.156, 1.37, 3.279], [0.184, 5.648, 3.393], [6.21, 7.956, 9.16], [1.67, 6.29, 8.539], [8.927, 7.731, 9.698], [3.538, 3.011, 5.317], [1.013, 1.067, 9.658], [3.556, 4.644, 7.618], [3.022, 9.575, 2.069], [8.719, 4.966, 6.601], [4.704, 7.161, 7.113], [4.614, 3.35, 2.79], [1.734, 8.482, 0.205], [6.757, 8.336, 1.425], [0.513, 0.982, 2.8], [8.794, 7.411, 2.347], [6.393, 3.486, 0.962], [8.491, 5.01, 1.522], [6.889, 8.805, 4.137], [5.566, 4.966, 5.431], [0.348, 8.786, 8.341], [2.153, 3.877, 3.285], [7.197, 3.868, 3.494], [7.877, 10.146, 8.104], [9.976, 9.991, 5.865], [8.688, 2.447, 1.771], [3.317, 9.924, 8.419], [5.754, 0.711, 3.037], [5.65, 1.468, 8.176], [5.585, 9.359, 7.138], [9.547, 2.616, 5.618], [0.495, 6.288, 0.829], [3.992, 9.023, 5.038], [1.448, 8.86, 4.194], [1.071, 4.457, 6.488]], "Si": [[6.603, 0.515, 7.27], [4.355, 6.169, 1.792], [5.57, 8.459, 0.332], [7.686, 3.681, 1.937], [9.774, 3.738, 6.724], [3.345, 2.936, 3.737], [1.074, 2.453, 8.842], [4.772, 3.478, 1.156], [9.218, 1.02, 2.257], [6.413, 5.167, 4.098], [0.661, 8.674, 5.699], [6.767, 0.195, 4.151], [8.554, 6.487, 5.99], [2.821, 8.096, 1.372], [9.668, 6.015, 2.02], [6.145, 7.833, 7.549]]}}, "structure_relaxed_by_dft": {"cubic_cell_side_angstrom": 10.198, "positions_angstrom": {"Al": [[1.441, 6.303, 6.679], [8.865, 1.073, 5.403], [7.068, 7.463, 3.086], [1.892, 0.159, 3.266], [0.54, 7.297, 9.588], [3.761, 8.985, 6.781], [2.591, 3.424, 6.682], [1.875, 5.518, 3.678], [8.466, 8.463, 0.971], [8.77, 8.674, 8.135], [1.605, 9.789, 9.062], [4.235, 5.634, 6.262], [3.016, 7.796, 4.381], [4.389, 0.698, 1.986], [2.795, 4.986, 9.292], [4.457, 0.911, 9.266]], "N": [[4.019, 4.91, 0.636], [4.277, 7.555, 0.748], [7.687, 7.512, 7.034], [2.868, 6.884, 2.648], [5.726, 6.134, 2.854], [7.034, 0.888, 5.695], [10.127, 7.161, 5.938], [2.735, 6.161, 5.267]], "O": [[5.082, 10.028, 0.363], [9.851, 3.028, 8.211], [1.779, 3.656, 9.651], [2.043, 8.399, 6.597], [8.99, 10.049, 1.19], [4.198, 2.018, 0.587], [8.357, 0.687, 3.667], [2.053, 2.085, 7.587], [7.662, 6.252, 4.544], [3.164, 1.388, 3.275], [0.188, 5.667, 3.407], [6.202, 7.963, 9.142], [1.663, 6.297, 8.538], [8.92, 7.713, 9.686], [3.516, 3.024, 5.304], [1.016, 1.083, 9.687], [3.55, 4.638, 7.617], [3.028, 9.584, 2.083], [8.724, 4.972, 6.616], [4.707, 7.156, 7.101], [4.632, 3.349, 2.797], [1.733, 8.488, 0.216], [6.753, 8.348, 1.413], [0.517, 1.015, 2.817], [8.772, 7.378, 2.337], [6.4, 3.49, 0.961], [8.539, 4.96, 1.516], [6.868, 8.785, 4.148], [5.569, 4.951, 5.42], [0.34, 8.798, 8.369], [2.169, 3.897, 3.234], [7.204, 3.854, 3.49], [7.853, 10.161, 8.115], [9.953, 9.979, 5.882], [8.67, 2.401, 1.754], [3.304, 9.932, 8.422], [5.772, 0.693, 3.004], [5.622, 1.489, 8.146], [5.567, 9.365, 7.135], [9.55, 2.62, 5.625], [0.51, 6.3, 0.841], [4.003, 9.035, 5.036], [1.452, 8.87, 4.194], [1.073, 4.448, 6.504]], "Si": [[6.584, 0.521, 7.268], [4.366, 6.173, 1.789], [5.576, 8.476, 0.316], [7.694, 3.659, 1.937], [9.773, 3.735, 6.737], [3.341, 2.957, 3.721], [1.073, 2.462, 8.855], [4.786, 3.489, 1.166], [9.22, 0.99, 2.271], [6.422, 5.146, 4.096], [0.662, 8.68, 5.702], [6.767, 0.18, 4.151], [8.552, 6.484, 5.989], [2.82, 8.105, 1.384], [9.676, 5.996, 2.027], [6.137, 7.845, 7.528]]}}, "run_times": ["a learned potential's quench at 7 K/ps in LAMMPS, 4 melts to a run, 4 runs (397 to 402 atoms): 4,884 to 5,503 s each on 4 vCPUs (AMD EPYC).", "a learned potential's quench of 6 small cells in LAMMPS (79 atoms): 287 s on 4 vCPUs (AMD EPYC).", "r²SCAN relaxation, 6 runs (79 to 84 atoms): 25 to 108 s each on 16 vCPUs (AMD EPYC).", "r²SCAN single point, 6 runs (79 to 84 atoms): 5 to 9 s each on 16 vCPUs (AMD EPYC).", "HSE06 single point, 6 runs (79 to 84 atoms): 12 to 23 s each on 16 vCPUs (AMD EPYC)."]}